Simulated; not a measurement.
{"formula": "Fr2NaMnH6", "space_group": "P-3m1", "property": "Bader charges", "method": {"name": "r²SCAN, with Bader's analysis of the density", "program": "our DFT code", "known_error": "In our tests on over 100 crystals, our DFT code's and VASP's mean charges of an element differed by 0.01 e in the median, and by about 0.3 e at most, in perchlorates, where our DFT code's match a calculation with all the electrons."}, "notes": ["A Bader charge is not an oxidation state: in a salt it's usually smaller, and in an alloy it also counts how the atoms share the space.", "Our own script averages the atoms' charges, and gives any maximum of the density on a bond between two like atoms of a non-metal or metalloid to those atoms.", "The values leave out spin–orbit coupling.", "The remaining notes are on the crystal's structure and ground state.", "Nearly all the compounds of Fr from which the hull is built are copies of like elements' compounds, so a missing competing phase is likelier than usual.", "r²SCAN can choose the wrong magnetic order, or give one to a crystal that really has none."], "caution": "The crystal's structure or ground state is in some doubt; see the notes after the results.", "values": {"mean_charges_e": {"Fr": 0.8, "Na": 0.82, "Mn": 0.95, "H": -0.56}, "mean_basin_volumes_Å3": {"Fr": 46.7, "Na": 10.2, "Mn": 11.3, "H": 13.2}}, "structure": {"cell": {"a": 6.37, "c": 5.555}, "sites": [["Fr", "2d", "1/3", "2/3", 0.2764], ["Na", "1a", 0, 0, 0], ["Mn", "1b", 0, 0, 0.5], ["H", "6i", 0.125, 0.875, 0.6726]], "relaxed_in": "r²SCAN", "starting_structure": "a guess, made by putting other elements into another crystal's structure, with its cell estimated from like compounds, by learned potentials and a fit to DFT's volumes"}, "ground_state": {"method": "r²SCAN", "program": "our DFT code", "energy_above_hull_meV_per_atom": 4, "magnetic_order": "antiferromagnetic"}, "notes_on_the_results": {"notes": ["The remaining notes are on the crystal's structure and ground state.", "Without a U, the gap in r²SCAN of a compound with moments on an open d shell can be several times too narrow."]}, "run_times": {"this_property": ["Our DFT code, r²SCAN single point with Bader charges (20 atoms, 144 k-points, spin-polarised): 25 s on 16 vCPUs (Intel Xeon)."]}}